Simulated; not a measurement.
{"formula": "Sr3ZnO4", "space_group": "Cmmm", "property": "Bader charges", "method": {"name": "r²SCAN, with Bader's analysis of the density", "program": "our DFT code", "known_error": "In our tests on over 100 crystals, our DFT code's and VASP's mean charges of an element differed by 0.01 e in the median, and by about 0.3 e at most, in perchlorates, where our DFT code's match a calculation with all the electrons."}, "notes": ["Sites are numbered by element in the order of the structure's list, and are given only where an element's atoms differ by 0.05 e or more.", "A Bader charge is not an oxidation state: in a salt it's usually smaller, and in an alloy it also counts how the atoms share the space.", "Our own script averages the atoms' charges, and gives any maximum of the density on a bond between two like atoms of a non-metal or metalloid to those atoms.", "The remaining notes are on the crystal's structure and ground state.", "The gap in r²SCAN is typically 20 to 30% too narrow, by our tests."], "structure": {"cell": {"a": 6.946, "b": 10.49, "c": 3.414}, "sites": [["Sr", "2a", 0, 0, 0], ["Sr", "4f", 0.25, 0.25, 0.5], ["Zn", "2b", 0.5, 0, 0], ["O", "4h", 0.2903, 0, 0.5], ["O", "4i", 0, 0.2312, 0]], "relaxed_in": "r²SCAN", "starting_structure": "a guess, made by putting other elements into a known structure and scaling its cell"}, "values": {"mean_charges_e": {"Sr": 1.53, "Zn": 1.18, "O": -1.44}, "charges_of_unlike_sites_e": {"O1": -1.4, "O2": -1.49}, "mean_basin_volumes_Å3": {"Sr": 16.2, "Zn": 12.7, "O": 15.8}}, "ground_state": {"method": "r²SCAN", "program": "our DFT code", "energy_above_hull_meV_per_atom": 192, "magnetic_order": "none"}, "run_times": {"this_property": ["Our DFT code, r²SCAN single point with Bader charges (8 atoms, 324 k-points): 12 s on 4 vCPUs (AMD EPYC)."]}}